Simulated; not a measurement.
{"series": "The slip by [0 0 1] on (1 1 0) in B2 IrAl, by biaxial strain", "what_changes": "the biaxial strain", "about": "These values are gathered from the members' own records, and the series may have further members that aren't given here. A pair of members is compared in the methods that have both. The methods disagree on it if two put it in opposite orders, each by more than any stated margin, and it's otherwise too close to tell if one is within that margin. Signs are counted likewise. A percentage is null where the mean size is within the margin. Agreement between methods doesn't show that they're right.", "quantities": [{"quantity": "the highest energy on the straight path, in mJ/m²", "methods_and_checks": [{"for": ["−2% of biaxial strain", "+2% of biaxial strain"], "about": "r²SCAN relaxed a member in the DFT code, with plane waves and PAW, and any other functional is a single point on that structure, scaled to its own volume but for HSE06 and TASK. The strain lies in the fault's plane, and the crystal is free along the normal. The energy of slip hasn't been checked against measurements. The effect of strain or of carriers hasn't been checked against measurements."}, {"for": ["none"], "about": "r²SCAN relaxed a member in the DFT code, with plane waves and PAW, and any other functional is a single point on that structure, scaled to its own volume but for HSE06 and TASK. The energy of slip hasn't been checked against measurements."}], "members": [{"member": "−2% of biaxial strain", "note": "The free path has a cusp or a jump between two of its points, so its true top may lie between them.", "r2SCAN": 1916.0, "PBEsol": 1756.0, "RPBE": 1523.0, "LDA": 1744.0}, {"member": "none", "note": "The free path has a cusp or a jump between two of its points, so its true top may lie between them.", "r2SCAN": 1998.0, "PBEsol": 1861.0, "RPBE": 1620.0, "LDA": 1866.0}, {"member": "+2% of biaxial strain", "r2SCAN": 2004.0, "PBEsol": 1911.0, "RPBE": 1665.0, "LDA": 1929.0}], "agreement": {"margin": 5.0, "all methods": {"on_each_member's_sign": {"agree": 3, "disagree": 0}, "on_each_pair's_order": {"agree": 3, "disagree": 0}}, "PBEsol against r2SCAN": {"on_each_member's_sign": {"agree": 3, "disagree": 0}, "on_each_pair's_order": {"agree": 3, "disagree": 0}, "mean_difference": -130.0, "mean_absolute_difference_as_percent_of_the_mean_size": 6.6, "mean_absolute_difference_in_changes_between_members_as_percent_of_their_mean_size": 76.1}, "RPBE against r2SCAN": {"on_each_member's_sign": {"agree": 3, "disagree": 0}, "on_each_pair's_order": {"agree": 3, "disagree": 0}, "mean_difference": -370.0, "mean_absolute_difference_as_percent_of_the_mean_size": 18.8, "mean_absolute_difference_in_changes_between_members_as_percent_of_their_mean_size": 61.4}, "LDA against r2SCAN": {"on_each_member's_sign": {"agree": 3, "disagree": 0}, "on_each_pair's_order": {"agree": 3, "disagree": 0}, "mean_difference": -126.0, "mean_absolute_difference_as_percent_of_the_mean_size": 6.4, "mean_absolute_difference_in_changes_between_members_as_percent_of_their_mean_size": 110.2}}}, {"quantity": "the highest energy on the path that relaxes sideways, in mJ/m²", "methods_and_checks": [{"for": ["−2% of biaxial strain"], "about": "r²SCAN relaxed a member in the DFT code, with plane waves and PAW, and any other functional is a single point on that structure, scaled to its own volume but for HSE06 and TASK. The strain lies in the fault's plane, and the crystal is free along the normal. The energy of slip hasn't been checked against measurements. The effect of strain or of carriers hasn't been checked against measurements."}, {"for": ["none"], "about": "r²SCAN relaxed a member in the DFT code, with plane waves and PAW, and any other functional is a single point on that structure, scaled to its own volume but for HSE06 and TASK. The energy of slip hasn't been checked against measurements."}], "members": [{"member": "−2% of biaxial strain", "note": "The free path has a cusp or a jump between two of its points, so its true top may lie between them.", "r2SCAN": 778.0, "PBEsol": 705.0, "RPBE": 598.0, "LDA": 692.0}, {"member": "none", "note": "The free path has a cusp or a jump between two of its points, so its true top may lie between them.", "r2SCAN": 854.0, "PBEsol": 778.0, "RPBE": 663.0, "LDA": 774.0}], "agreement": {"margin": 5.0, "all methods": {"on_each_member's_sign": {"agree": 2, "disagree": 0}, "on_each_pair's_order": {"agree": 1, "disagree": 0}}, "PBEsol against r2SCAN": {"on_each_member's_sign": {"agree": 2, "disagree": 0}, "on_each_pair's_order": {"agree": 1, "disagree": 0}, "mean_difference": -74.5, "mean_absolute_difference_as_percent_of_the_mean_size": 9.1, "mean_absolute_difference_in_changes_between_members_as_percent_of_their_mean_size": 3.9}, "RPBE against r2SCAN": {"on_each_member's_sign": {"agree": 2, "disagree": 0}, "on_each_pair's_order": {"agree": 1, "disagree": 0}, "mean_difference": -186.0, "mean_absolute_difference_as_percent_of_the_mean_size": 22.7, "mean_absolute_difference_in_changes_between_members_as_percent_of_their_mean_size": 14.5}, "LDA against r2SCAN": {"on_each_member's_sign": {"agree": 2, "disagree": 0}, "on_each_pair's_order": {"agree": 1, "disagree": 0}, "mean_difference": -83.0, "mean_absolute_difference_as_percent_of_the_mean_size": 10.2, "mean_absolute_difference_in_changes_between_members_as_percent_of_their_mean_size": 7.9}}}]}